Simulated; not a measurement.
{"material": "Cmcm Ta₃N₅(001) on R-3m Sb₂Te₃(0001)", "family": "junctions of semiconductors and insulators", "design": {"substrate": "Sb2Te3", "film": "Ta3N5", "fit": 1}, "method": "One abrupt interface between two stoichiometric slabs in vacuum, at 0 K, with the film strained to the substrate. Indices are on the axes of each space group's standard setting. Each crystal was relaxed beforehand in r²SCAN+rVV10 in VASP. The learned potential PET-MAD ranked its faces and endings, and with D3 chose the arrangement, and but for magnetic metals and some other magnets set the film's thinning and inner displacements and each slab's far face, which DFT holds as they are. r²SCAN+rVV10 in our DFT code (PAW, 480 eV, dipole correction) relaxed up to 6 Å on each side of the interface, and the same atoms of each slab alone, for up to three pairs of endings. The values are those of the pair with the highest work of separation less the cost of its two cuts, which is the potential's less what the bare slabs gain in DFT. Band edges are those of the unstrained bulk crystals in HSE06, plus any spin–orbit shift, lined up by the atoms' potentials in each slab's middle, and followed to the interface along any field there. The spin–orbit shifts of Sb₂Te₃ are HSE06's own, on that build. They're how far the whole zone's edges move, against the mean potential, when the coupling is turned on. The spin–orbit shifts of Ta₃N₅ are from r²SCAN in VASP.", "check_against_measurements": {"summary": "The valence offsets were compared with published measurements on 103 pairs, whatever face was measured, and the conduction offsets on 40, many of them derived from measured gaps. They were 0.91 and 0.93 eV off (root mean square). Half of the valence offsets were within 0.38 eV, but 19 missed by over 1 eV, and the worst by 3.9 eV. Sorted afterwards, those with a face that is said to be made neutral by a partly filled plane, or with a warning of a field, did no better than predicting no change, and those with a gap of over 6 eV were about 1.2 eV off. The work and the dipole are unchecked. About a fifth of the library was added after this comparison: most of its magnets, ordered alloys and semimetals, every crystal of over 24 atoms, and those with Pr, Nd or a noble gas.", "properties": {"valence offset": {"bar": "missed, with a mean error in a change of 0.92 eV, against a bar of 0.35 and 1.76 for predicting no change", "least_change_taken_as_resolved": "0.95 eV"}, "conduction offset": {"bar": "missed, with a mean error in a change of 0.70 eV, against a bar of 0.35 and 1.42 for predicting no change", "least_change_taken_as_resolved": "0.95 eV"}}}, "known_limit": "Our DFT code often warns that a k-mesh, which is shifted off Γ, lacks the crystal's symmetry. For 107 bulk crystals with that warning, the HSE06 gaps were within 0.1 eV of VASP's. Its effect on the slabs is untested.", "warnings": ["Nothing tests how far the two crystals would react in time, or whether this interface could be grown. Other faces, endings or oxygen contents can give very different values."], "caution": "Some of these results are doubtful; see the notes after them.", "substrate": {"formula": "Sb2Te3", "space_group": "R-3m", "lattice_lengths_A": [4.282, 4.282, 31.137], "face": "(0001)", "cells_in_the_ending": 1, "outer_planes_before_relaxing": "Te, Sb at 1.7 Å", "on_the_relaxed_bare_face": "each element's outermost atom lies at a depth of 0.0 Å for Te and 1.7 Å for Sb", "hse06_gap_eV": null, "r2scan_rvv10_gap_without_spin_orbit_coupling_eV": 0.32, "spin_orbit_coupling_included": true, "bare_ionisation_energy_eV": null, "bare_electron_affinity_eV": null}, "film": {"formula": "Ta3N5", "space_group": "Cmcm", "lattice_lengths_A": [3.874, 10.24, 10.272], "face": "(001)", "cells_in_the_ending": 1, "outer_planes_before_relaxing": "TaN, N at 0.6 Å, TaN at 2.0 Å", "on_the_relaxed_bare_face": "each element's outermost atom lies at a depth of 0.0 Å for N and 0.2 Å for Ta", "note": "The lattice lengths are the unstrained crystal's, and the bare levels the strained film's.", "hse06_gap_eV": 2.23, "r2scan_rvv10_gap_without_spin_orbit_coupling_eV": 1.58, "spin_orbit_coupling_included": true, "bare_ionisation_energy_eV": 5.42, "bare_electron_affinity_eV": 3.2}, "fit": "4 cells of Ta₃N₅(001) on 5 of Sb₂Te₃(0001), with [3-10] along [10-10], in 79.4 Å² and 235 atoms; the film is strained by +4.5% and −4.2% in the plane and −0.1% along its normal", "values": {"valence_offset_eV": null, "conduction_offset_eV": null, "work_of_separation_J_per_m2": 0.59, "shortest_distance_across_A": 2.96, "interface_dipole_eV": 0.42, "alignment": null}, "standard_errors": {}, "definitions": {"valence_offset_eV": "The film's valence edge less the substrate's.", "conduction_offset_eV": "The film's conduction edge less the substrate's.", "work_of_separation_J_per_m2": "The energy to part the interface into two relaxed slabs, with the film still strained.", "shortest_distance_across_A": "The shortest distance between an atom of the substrate and one of the film.", "interface_dipole_eV": "How far joining raises the film's levels against the substrate's, from where a common vacuum level puts them."}, "search": ["the learned potential PET-MAD, with D3's dispersion, relaxed 32 placings, and has a work of separation of 0.71 J/m² for this one", "Sb₂Te₃ ends, before relaxing and in one cell of its face, in Te, Sb at 1.7 Å", "Ta₃N₅ ends, before relaxing and in one cell of its face, in TaN, N at 0.6 Å, TaN at 2.0 Å"], "other_endings": [], "bonding": "shortest distance across 2.96 Å (Ta–Te, the film's atom first); contacts within 1.17 times their covalent radii and 0.7 Å of both atoms' shortest: Ta–Te 5.0 per nm² at 2.96–3.15 Å", "structure": {"cell_A": [[0.0, 7.417, 0.0], [-10.705, -3.708, 0.0], [0.0, 0.0, 69.12]], "symbols": "Te Sb Te Sb Te Te Sb Te Sb Te Te Sb Te Sb Te Te Sb Te Sb Te Te Sb Te Sb Te Te Sb Te Sb Te Te Sb Te Sb Te Te Sb Te Sb Te Te Sb Te Sb Te Te Sb Te Sb Te Te Sb Te Sb Te Te Sb Te Sb Te Te Sb Te Sb Te Te Sb Te Sb Te Te Sb Te Sb Te Ta N N Ta N N N Ta Ta N N Ta N N N Ta Ta N N Ta N N N Ta Ta N N Ta N N N Ta Ta N N Ta N N N Ta Ta N N Ta N N N Ta Ta N N Ta N N N Ta Ta N N Ta N N N Ta Ta N N Ta N N N Ta Ta N N Ta N N N Ta Ta N N Ta N N N Ta Ta N N Ta N N N Ta Ta N N Ta N N N Ta Ta N N Ta N N N Ta Ta N N Ta N N N Ta Ta N N Ta N N N Ta Ta N N Ta N N N Ta Ta N N Ta N N N Ta Ta N N Ta N N N Ta Ta N N Ta N N N Ta", "substrate_atoms": 75, "positions_from_the_learned_potential_A": [[-8.56, 0.0, 7.01], [-6.42, 1.24, 8.7], [-8.56, 2.47, 10.67], [-6.42, 3.71, 12.64], [-6.42, 1.24, 14.34], [-8.56, 2.47, 17.37], [-8.56, 0.0, 19.07], [-6.42, 1.24, 21.04], [-8.56, 2.47, 23.02], [-6.42, 3.71, 24.72], [-6.42, 1.24, 27.75], [-8.56, 2.47, 29.45], [-8.56, 0.01, 31.5], [-6.29, 1.29, 33.43], [-8.58, 2.42, 34.99], [-4.28, 0.0, 7.01], [-2.14, 1.24, 8.7], [-4.28, 2.47, 10.67], [-2.14, 3.71, 12.64], [-2.14, 1.24, 14.34], [-4.28, 2.47, 17.37], [-4.28, 0.0, 19.07], [-2.14, 1.24, 21.04], [-4.28, 2.47, 23.02], [-2.14, 3.71, 24.72], [-2.14, 1.24, 27.75], [-4.28, 2.47, 29.45], [-4.29, -0.03, 31.43], [-2.2, 1.26, 33.42], [-4.26, 2.49, 35.22], [-6.42, 3.71, 7.01], [-4.28, 4.95, 8.7], [-6.42, -1.23, 10.67], [-4.28, -0.0, 12.64], [-4.28, 4.94, 14.34], [-6.42, -1.24, 17.37], [-6.42, 3.71, 19.07], [-4.28, 4.94, 21.04], [-6.42, -1.24, 23.02], [-4.28, -0.0, 24.72], [-4.28, 4.94, 27.75], [-6.42, -1.24, 29.45], [-6.41, 3.67, 31.52], [-4.24, 4.96, 33.51], [-6.4, -1.33, 35.16], [-10.7, 3.71, 7.01], [-8.56, -2.47, 8.7], [-10.7, -1.23, 10.67], [-8.56, -0.0, 12.64], [-8.56, -2.47, 14.34], [-10.71, -1.24, 17.37], [-10.71, -3.71, 19.07], [-8.56, -2.47, 21.04], [-0.0, 2.47, 23.02], [-8.56, -0.0, 24.72], [-8.56, -2.47, 27.75], [-10.71, -1.24, 29.45], [-0.01, 0.03, 31.43], [-8.48, -2.45, 33.36], [-0.04, 2.51, 34.99], [-2.14, 3.71, 7.01], [-10.7, 1.24, 8.7], [-2.14, 6.18, 10.67], [-0.0, 7.42, 12.64], [-0.0, 4.94, 14.34], [-2.14, 6.18, 17.37], [-2.14, 3.71, 19.07], [-0.0, 4.94, 21.04], [-2.14, 6.18, 23.02], [-0.0, 7.42, 24.72], [-10.71, 1.24, 27.75], [-2.14, 6.18, 29.45], [-2.15, 3.71, 31.39], [-0.01, 4.97, 33.31], [-2.17, 6.26, 35.16], [-3.13, -0.0, 61.84], [-4.05, 5.63, 62.11], [-1.79, 3.95, 61.4], [-3.12, 4.81, 60.29], [-2.35, -0.71, 60.17], [-2.03, 3.89, 58.79], [-4.07, 5.63, 58.38], [-3.21, 0.02, 58.18], [-2.74, 4.46, 56.98], [-1.86, 6.26, 56.83], [-3.92, 0.57, 56.37], [-2.71, -0.41, 55.03], [-3.54, 5.16, 55.02], [-3.92, 0.58, 53.68], [-1.86, 6.26, 53.22], [-2.74, 4.46, 53.07], [-3.22, 0.03, 51.85], [-4.09, 5.64, 51.71], [-2.04, 3.91, 51.23], [-3.24, 4.9, 49.89], [-2.41, -0.67, 49.89], [-2.03, 3.92, 48.55], [-4.09, 5.64, 48.08], [-3.22, 0.03, 47.94], [-2.74, 4.46, 46.71], [-1.86, 6.26, 46.57], [-3.92, 0.57, 46.11], [-2.71, -0.41, 44.76], [-3.54, 5.16, 44.76], [-3.92, 0.58, 43.42], [-1.86, 6.26, 42.95], [-2.74, 4.46, 42.8], [-3.21, 0.02, 41.6], [-4.07, 5.63, 41.42], [-2.02, 3.91, 40.99], [-3.17, 4.82, 39.48], [-2.39, -0.69, 39.61], [-1.86, 3.96, 38.33], [-4.1, 5.64, 37.78], [-3.17, -0.0, 37.9], [-0.45, 2.78, 61.84], [-1.37, 0.99, 62.11], [-9.81, 3.02, 61.4], [-0.44, 0.17, 60.29], [-10.38, -1.64, 60.17], [-10.06, 2.96, 58.79], [-1.39, 0.99, 58.38], [-0.53, 2.8, 58.18], [-0.06, 7.24, 56.98], [-9.89, -2.08, 56.83], [-1.25, 3.36, 56.37], [-0.04, 2.38, 55.03], [-0.86, 0.53, 55.02], [-1.25, 3.36, 53.68], [-9.89, -2.08, 53.22], [-0.07, 7.24, 53.07], [-0.54, 2.81, 51.85], [-1.41, 1.01, 51.71], [-10.06, 2.98, 51.23], [-0.56, 0.27, 49.89], [-10.44, -1.6, 49.89], [-10.06, 2.99, 48.55], [-1.41, 1.01, 48.08], [-0.54, 2.81, 47.94], [-0.06, 7.24, 46.71], [-9.89, -2.08, 46.57], [-1.25, 3.36, 46.11], [-0.04, 2.38, 44.76], [-0.86, 0.53, 44.76], [-1.25, 3.36, 43.42], [-9.89, -2.08, 42.95], [-0.07, 7.24, 42.8], [-0.54, 2.8, 41.59], [-1.4, 0.99, 41.42], [-10.05, 2.98, 41.0], [-0.49, 0.21, 39.5], [-10.42, -1.6, 39.62], [-9.88, 3.04, 38.38], [-1.42, 1.03, 37.8], [-0.5, 2.81, 37.9], [-5.8, 4.63, 61.84], [-6.72, 2.84, 62.11], [-4.46, 1.16, 61.4], [-5.79, 2.02, 60.29], [-5.03, 3.93, 60.17], [-4.71, 1.11, 58.79], [-6.74, 2.85, 58.38], [-5.88, 4.65, 58.18], [-5.41, 1.68, 56.98], [-4.54, 3.48, 56.83], [-6.6, -2.21, 56.37], [-5.39, 4.23, 55.03], [-6.22, 2.38, 55.02], [-6.6, -2.2, 53.68], [-4.54, 3.48, 53.22], [-5.42, 1.67, 53.07], [-5.89, 4.67, 51.85], [-6.76, 2.86, 51.71], [-4.71, 1.13, 51.23], [-5.91, 2.12, 49.89], [-5.09, 3.97, 49.89], [-4.71, 1.14, 48.55], [-6.77, 2.86, 48.08], [-5.89, 4.67, 47.94], [-5.41, 1.68, 46.71], [-4.54, 3.48, 46.57], [-6.6, -2.21, 46.11], [-5.39, 4.23, 44.76], [-6.22, 2.38, 44.76], [-6.6, -2.2, 43.42], [-4.54, 3.48, 42.95], [-5.42, 1.67, 42.8], [-5.89, 4.66, 41.6], [-6.75, 2.85, 41.43], [-4.7, 1.13, 40.99], [-5.83, 2.04, 39.48], [-5.06, 3.94, 39.61], [-4.54, 1.13, 38.35], [-6.75, 2.88, 37.76], [-5.88, 4.67, 37.91], [-8.48, 1.85, 61.84], [-9.4, 0.06, 62.11], [-7.14, -1.62, 61.4], [-8.47, -0.76, 60.29], [-7.7, 1.14, 60.17], [-7.38, -1.67, 58.79], [-9.42, 0.07, 58.38], [-8.56, 1.87, 58.18], [-8.09, -1.11, 56.98], [-7.21, 0.7, 56.83], [-9.28, 2.43, 56.37], [-8.07, 1.45, 55.03], [-8.89, -0.4, 55.02], [-9.27, 2.43, 53.68], [-7.21, 0.7, 53.22], [-8.09, -1.11, 53.07], [-8.57, 1.89, 51.85], [-9.44, 0.08, 51.71], [-7.39, -1.65, 51.23], [-8.59, -0.66, 49.89], [-7.77, 1.18, 49.89], [-7.38, -1.64, 48.55], [-9.44, 0.08, 48.08], [-8.57, 1.88, 47.94], [-8.09, -1.11, 46.71], [-7.21, 0.7, 46.57], [-9.28, 2.43, 46.11], [-8.07, 1.45, 44.76], [-8.89, -0.4, 44.76], [-9.27, 2.43, 43.42], [-7.21, 0.7, 42.95], [-8.09, -1.11, 42.8], [-8.56, 1.89, 41.59], [-9.43, 0.07, 41.43], [-7.38, -1.65, 41.01], [-8.53, -0.7, 39.52], [-7.73, 1.18, 39.62], [-7.21, -1.63, 38.44], [-9.42, 0.11, 37.79], [-8.54, 1.9, 37.91]], "relaxed_positions_A": [[-8.56, 0.0, 7.01], [-6.42, 1.24, 8.7], [-8.56, 2.47, 10.67], [-6.42, 3.71, 12.64], [-6.42, 1.24, 14.34], [-8.56, 2.47, 17.37], [-8.56, 0.0, 19.07], [-6.42, 1.24, 21.04], [-8.56, 2.47, 23.02], [-6.42, 3.71, 24.72], [-6.42, 1.24, 27.75], [-8.56, 2.47, 29.45], [-8.55, 0.0, 31.47], [-6.31, 1.29, 33.46], [-8.6, 2.41, 34.99], [-4.28, 0.0, 7.01], [-2.14, 1.24, 8.7], [-4.28, 2.47, 10.67], [-2.14, 3.71, 12.64], [-2.14, 1.24, 14.34], [-4.28, 2.47, 17.37], [-4.28, 0.0, 19.07], [-2.14, 1.24, 21.04], [-4.28, 2.47, 23.02], [-2.14, 3.71, 24.72], [-2.14, 1.24, 27.75], [-4.28, 2.47, 29.45], [-4.3, -0.04, 31.42], [-2.2, 1.23, 33.47], [-4.27, 2.47, 35.27], [-6.42, 3.71, 7.01], [-4.28, 4.95, 8.7], [-6.42, -1.23, 10.67], [-4.28, 0.0, 12.64], [-4.28, 4.94, 14.34], [-6.42, -1.24, 17.37], [-6.42, 3.71, 19.07], [-4.28, 4.94, 21.04], [-6.42, -1.24, 23.02], [-4.28, 0.0, 24.72], [-4.28, 4.94, 27.75], [-6.42, -1.24, 29.45], [-6.42, 3.68, 31.5], [-4.24, 4.95, 33.55], [-6.41, -1.33, 35.19], [-10.7, 3.71, 7.01], [-8.56, -2.47, 8.7], [-10.7, -1.23, 10.67], [-8.56, 0.0, 12.64], [-8.56, -2.47, 14.34], [-10.71, -1.24, 17.37], [-10.71, -3.71, 19.07], [-8.56, -2.47, 21.04], [0.0, 2.47, 23.02], [-8.56, 0.0, 24.72], [-8.56, -2.47, 27.75], [-10.71, -1.24, 29.45], [-0.01, 0.02, 31.42], [-8.47, -2.45, 33.36], [-0.04, 2.48, 35.0], [-2.14, 3.71, 7.01], [-10.7, 1.24, 8.7], [-2.14, 6.18, 10.67], [0.0, 7.42, 12.64], [0.0, 4.94, 14.34], [-2.14, 6.18, 17.37], [-2.14, 3.71, 19.07], [0.0, 4.94, 21.04], [-2.14, 6.18, 23.02], [0.0, 7.42, 24.72], [-10.71, 1.24, 27.75], [-2.14, 6.18, 29.45], [-2.16, 3.69, 31.37], [-0.0, 4.95, 33.31], [-2.13, 6.22, 35.19], [-3.13, 0.01, 61.83], [-4.05, 5.64, 62.1], [-1.79, 3.96, 61.39], [-3.12, 4.82, 60.28], [-2.35, -0.7, 60.17], [-2.03, 3.91, 58.78], [-4.07, 5.64, 58.37], [-3.21, 0.03, 58.17], [-2.74, 4.47, 56.97], [-1.86, 6.28, 56.82], [-3.93, 0.59, 56.36], [-2.72, -0.39, 55.02], [-3.54, 5.18, 55.02], [-3.92, 0.59, 53.67], [-1.86, 6.28, 53.21], [-2.74, 4.47, 53.06], [-3.22, 0.05, 51.84], [-4.09, 5.66, 51.7], [-2.04, 3.93, 51.22], [-3.24, 4.92, 49.88], [-2.42, -0.65, 49.88], [-2.03, 3.93, 48.54], [-4.09, 5.66, 48.07], [-3.22, 0.04, 47.93], [-2.74, 4.47, 46.7], [-1.86, 6.28, 46.56], [-3.93, 0.59, 46.1], [-2.72, -0.39, 44.75], [-3.54, 5.18, 44.75], [-3.92, 0.59, 43.41], [-1.86, 6.28, 42.94], [-2.74, 4.47, 42.79], [-3.2, 0.03, 41.61], [-4.07, 5.65, 41.4], [-2.03, 3.91, 40.98], [-3.14, 4.81, 39.51], [-2.38, -0.69, 39.61], [-1.85, 3.97, 38.29], [-4.08, 5.65, 37.75], [-3.15, -0.0, 37.92], [-0.45, 2.79, 61.83], [-1.37, 1.0, 62.1], [-9.82, 3.03, 61.39], [-0.44, 0.18, 60.28], [-10.38, -1.62, 60.17], [-10.06, 2.98, 58.78], [-1.39, 1.01, 58.37], [-0.53, 2.81, 58.17], [-0.06, 7.25, 56.97], [-9.89, -2.07, 56.82], [-1.25, 3.37, 56.36], [-0.04, 2.39, 55.02], [-0.87, 0.54, 55.02], [-1.25, 3.37, 53.67], [-9.89, -2.07, 53.21], [-0.07, 7.25, 53.06], [-0.54, 2.83, 51.84], [-1.41, 1.02, 51.7], [-10.07, 3.0, 51.22], [-0.56, 0.28, 49.88], [-10.45, -1.58, 49.88], [-10.06, 3.01, 48.54], [-1.42, 1.02, 48.07], [-0.54, 2.83, 47.93], [-0.06, 7.25, 46.7], [-9.89, -2.07, 46.56], [-1.25, 3.37, 46.1], [-0.04, 2.39, 44.75], [-0.87, 0.54, 44.75], [-1.25, 3.37, 43.41], [-9.89, -2.07, 42.94], [-0.07, 7.25, 42.79], [-0.52, 2.81, 41.6], [-1.4, 1.01, 41.4], [-10.06, 2.99, 40.98], [-0.46, 0.21, 39.52], [-10.4, -1.6, 39.61], [-9.87, 3.06, 38.34], [-1.4, 1.03, 37.76], [-0.48, 2.81, 37.91], [-5.8, 4.65, 61.83], [-6.73, 2.86, 62.1], [-4.46, 1.18, 61.39], [-5.79, 2.04, 60.28], [-5.03, 3.94, 60.17], [-4.71, 1.13, 58.78], [-6.74, 2.86, 58.37], [-5.88, 4.67, 58.17], [-5.42, 1.69, 56.97], [-4.54, 3.5, 56.82], [-6.6, -2.19, 56.36], [-5.39, 4.25, 55.02], [-6.22, 2.4, 55.02], [-6.6, -2.19, 53.67], [-4.54, 3.5, 53.21], [-5.42, 1.69, 53.06], [-5.89, 4.68, 51.84], [-6.77, 2.87, 51.7], [-4.71, 1.14, 51.22], [-5.91, 2.13, 49.88], [-5.09, 3.98, 49.88], [-4.71, 1.15, 48.54], [-6.77, 2.87, 48.07], [-5.89, 4.68, 47.93], [-5.42, 1.69, 46.7], [-4.54, 3.5, 46.56], [-6.6, -2.19, 46.1], [-5.39, 4.25, 44.75], [-6.22, 2.4, 44.75], [-6.6, -2.19, 43.41], [-4.54, 3.5, 42.94], [-5.42, 1.69, 42.79], [-5.88, 4.67, 41.6], [-6.75, 2.87, 41.4], [-4.7, 1.13, 40.98], [-5.8, 2.04, 39.51], [-5.04, 3.94, 39.6], [-4.52, 1.16, 38.32], [-6.72, 2.88, 37.72], [-5.86, 4.66, 37.92], [-8.48, 1.87, 61.83], [-9.4, 0.08, 62.1], [-7.14, -1.6, 61.39], [-8.47, -0.74, 60.28], [-7.71, 1.16, 60.17], [-7.39, -1.66, 58.78], [-9.42, 0.08, 58.37], [-8.56, 1.89, 58.17], [-8.09, -1.09, 56.97], [-7.22, 0.72, 56.82], [-9.28, 2.44, 56.36], [-8.07, 1.46, 55.02], [-8.89, -0.38, 55.02], [-9.28, 2.45, 53.67], [-7.22, 0.72, 53.21], [-8.1, -1.09, 53.06], [-8.57, 1.9, 51.84], [-9.44, 0.09, 51.7], [-7.39, -1.64, 51.22], [-8.59, -0.65, 49.88], [-7.77, 1.2, 49.88], [-7.39, -1.63, 48.54], [-9.44, 0.09, 48.07], [-8.57, 1.9, 47.93], [-8.09, -1.09, 46.7], [-7.22, 0.72, 46.56], [-9.28, 2.44, 46.1], [-8.07, 1.46, 44.75], [-8.89, -0.38, 44.75], [-9.28, 2.45, 43.41], [-7.22, 0.72, 42.94], [-8.1, -1.09, 42.79], [-8.55, 1.89, 41.6], [-9.43, 0.09, 41.4], [-7.38, -1.65, 40.99], [-8.5, -0.71, 39.53], [-7.71, 1.18, 39.61], [-7.21, -1.61, 38.38], [-9.41, 0.11, 37.76], [-8.52, 1.9, 37.91]], "largest_force_eV_per_A": 0.077}, "notes_on_the_results": {"warnings": ["Over the whole zone, and with spin–orbit coupling, HSE06 leaves Sb₂Te₃ next to no gap, so it has no band edges to line up."], "why_null": "Values of hse06_gap_eV, bare_ionisation_energy_eV, bare_electron_affinity_eV, valence_offset_eV, conduction_offset_eV and alignment that aren't known to be sound are left out."}, "run_times": ["structure search with the learned potential PET-MAD and D3 (235 atoms): 420 s on 16 vCPUs (AMD EPYC).", "r²SCAN+rVV10 potentials and edges of a bulk crystal in our DFT code, 2 runs (5 to 16 atoms): 5 to 6 s each on 16 vCPUs (AMD EPYC).", "HSE06 band edges of a bulk crystal in our DFT code, 2 runs (5 to 16 atoms): 10 to 13 s each on 16 vCPUs (AMD EPYC).", "r²SCAN+rVV10 relaxation of a slab in our DFT code, 3 runs (75 to 235 atoms): 103 to 848 s each on 16 vCPUs (AMD EPYC).", "r²SCAN+rVV10 single point of a slab in our DFT code, 3 runs (75 to 235 atoms): 85 to 869 s each on 16 vCPUs (AMD EPYC).", "HSE06 band edges of Sb₂Te₃, at listed points and over the zone, in our DFT code (5 atoms): 10 s on 16 vCPUs (AMD EPYC).", "HSE06 band edges of Sb₂Te₃ over the zone, without and with spin–orbit coupling, each started from r²SCAN, in our DFT code (5 atoms): 398 s on 16 vCPUs (Intel Xeon).", "HSE06 band edges of Ta₃N₅, at listed points and over the zone, in our DFT code (16 atoms): 20 s on 16 vCPUs (AMD EPYC)."]}